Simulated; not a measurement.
{"series": "incorporation of an adatom, as the dopant changes (its sublattice: cation sites; crystal: GaN; face: (10-10); cover: none)", "what_changes": "the dopant", "about": "These values are gathered from the members' own records, and the series may have further members that aren't given here. A pair of members is compared in the methods that have both. The methods disagree on it if two put it in opposite orders, each by more than any stated margin, and it's otherwise too close to tell if one is within that margin. Signs are counted likewise. A percentage is null where the mean size is within the margin. Agreement between methods doesn't show that they're right.", "quantities": [{"quantity": "the incorporation energy, in eV", "methods_and_checks": ["Plane-wave PAW DFT on slabs in the DFT code, with no zero-point terms. A learned potential proposed the structures, r²SCAN+rVV10 converged them, and any other method is a single point on those. This sort of energy hasn't been checked against measurements. RPBE has no dispersion term, so can put a state that dispersion binds, as it does a large adsorbed molecule, far too high. The methods' agreement is therefore also counted without it."], "members": [{"member": "Al", "r²SCAN+rVV10": -1.68, "HSE06-D3(BJ)": -1.67, "rev-vdW-DF2": -1.73, "RPBE": -1.74}, {"member": "Be", "r²SCAN+rVV10": -1.86, "HSE06-D3(BJ)": -2.0, "rev-vdW-DF2": -2.16, "RPBE": -2.25, "ωB97M-V": -2.09}, {"member": "Ge", "r²SCAN+rVV10": -0.48, "HSE06-D3(BJ)": -0.52, "rev-vdW-DF2": -0.63, "RPBE": -0.62}, {"member": "In", "note": "Its own record lists a doubt.", "r²SCAN+rVV10": 0.85, "HSE06-D3(BJ)": 0.9, "rev-vdW-DF2": 0.84, "RPBE": 0.91}, {"member": "Mg", "r²SCAN+rVV10": -0.97, "HSE06-D3(BJ)": -1.05, "rev-vdW-DF2": -0.99, "RPBE": -1.04, "ωB97M-V": -1.12}, {"member": "Sc", "r²SCAN+rVV10": -1.64, "HSE06-D3(BJ)": -1.75, "rev-vdW-DF2": -1.63, "RPBE": -1.68}, {"member": "Si", "r²SCAN+rVV10": -1.49, "HSE06-D3(BJ)": -1.62, "rev-vdW-DF2": -1.67, "RPBE": -1.75}, {"member": "Zn", "r²SCAN+rVV10": -0.11, "HSE06-D3(BJ)": -0.21, "rev-vdW-DF2": -0.17, "RPBE": -0.15, "ωB97M-V": -0.31}], "agreement": {"margin": 0.03, "all methods but RPBE": {"on_each_member's_sign": {"agree": 8, "disagree": 0}, "on_each_pair's_order": {"agree": 26, "disagree": 2}}, "all methods": {"on_each_member's_sign": {"agree": 8, "disagree": 0}, "on_each_pair's_order": {"agree": 25, "disagree": 2, "too_close_to_tell": 1}}, "HSE06-D3(BJ) against r²SCAN+rVV10": {"on_each_member's_sign": {"agree": 8, "disagree": 0}, "on_each_pair's_order": {"agree": 27, "disagree": 1}, "mean_difference": -0.0675, "mean_absolute_difference_as_percent_of_the_mean_size": 7.3, "mean_absolute_difference_in_changes_between_members_as_percent_of_their_mean_size": 7.3}, "rev-vdW-DF2 against r²SCAN+rVV10": {"on_each_member's_sign": {"agree": 8, "disagree": 0}, "on_each_pair's_order": {"agree": 27, "disagree": 1}, "mean_difference": -0.095, "mean_absolute_difference_as_percent_of_the_mean_size": 8.6, "mean_absolute_difference_in_changes_between_members_as_percent_of_their_mean_size": 11.1}, "ωB97M-V against r²SCAN+rVV10": {"on_each_member's_sign": {"agree": 3, "disagree": 0}, "on_each_pair's_order": {"agree": 3, "disagree": 0}, "mean_difference": -0.193, "mean_absolute_difference_as_percent_of_the_mean_size": 19.7, "mean_absolute_difference_in_changes_between_members_as_percent_of_their_mean_size": 4.6}, "RPBE against r²SCAN+rVV10": {"on_each_member's_sign": {"agree": 8, "disagree": 0}, "on_each_pair's_order": {"agree": 26, "disagree": 1, "too_close_to_tell": 1}, "mean_difference": -0.118, "mean_absolute_difference_as_percent_of_the_mean_size": 11.7, "mean_absolute_difference_in_changes_between_members_as_percent_of_their_mean_size": 14.8}}}]}